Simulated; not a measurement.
{"formula": "RaAl2Si2O8", "space_group": "P-3", "property": "Bader charges", "method": {"name": "r²SCAN, with Bader's analysis of the density", "program": "our DFT code", "known_error": "In our tests on over 100 crystals, our DFT code's and VASP's mean charges of an element differed by 0.01 e in the median, and by about 0.3 e at most, in perchlorates, where our DFT code's match a calculation with all the electrons."}, "notes": ["A Bader charge is not an oxidation state: in a salt it's usually smaller, and in an alloy it also counts how the atoms share the space.", "Our own script averages the atoms' charges, and gives any maximum of the density on a bond between two like atoms of a non-metal or metalloid to those atoms.", "The values leave out spin–orbit coupling.", "The remaining notes are on the crystal's structure and ground state.", "Nearly all the compounds of Ra from which the hull is built are copies of like elements' compounds, so a missing competing phase is likelier than usual.", "The gap in r²SCAN is typically 20 to 30% too narrow, by our tests."], "values": {"mean_charges_e": {"Ra": 1.74, "Al": 2.58, "Si": 3.34, "O": -1.7}, "mean_basin_volumes_Å3": {"Ra": 29.3, "Al": 3.5, "Si": 2.8, "O": 18.0}}, "structure": {"cell": {"a": 5.35, "c": 7.894}, "sites": [["Ra", "1a", 0, 0, 0], ["Al", "2d", "1/3", "2/3", 0.297], ["Si", "2d", "1/3", "2/3", 0.7141], ["O", "2d", "1/3", "2/3", 0.5128], ["O", "6g", 0.0108, 0.4579, 0.7908]], "relaxed_in": "r²SCAN", "starting_structure": "a guess, made by putting other elements into another crystal's structure, with its cell estimated from like compounds, by learned potentials and a fit to DFT's volumes"}, "ground_state": {"method": "r²SCAN", "program": "our DFT code", "energy_above_hull_meV_per_atom": 0, "magnetic_order": "none"}, "notes_on_the_results": {"notes": ["The basins leave out 5% of the cell, where the density is under 0.001 electrons per bohr³."]}, "run_times": {"this_property": ["Our DFT code, r²SCAN single point with Bader charges (13 atoms, 192 k-points): 30 s on 4 vCPUs (Intel Xeon)."]}}